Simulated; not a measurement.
{"formula": "LaY15O24", "space_group": "C2", "property": "surface energy and band edges", "of": {"face": "(1 1 -1)", "terminations": ["LaO2, with Y2O at 0.16 Å beneath it as cut", "YO2, with Y2O2 at 0.30 Å beneath it as cut"]}, "method": {"name": "r²SCAN on a slab", "program": "dft"}, "notes": ["The cut breaks 12.4 Y–O (2.25 to 2.36 Å) and 2.5 La–O (2.39 to 2.46 Å) bonds per nm², for the two new faces together.", "The slab's two sides differ, so its energy and stress are their means, and any pair of numbers is in the order of the terminations.", "The slab is bare and stoichiometric. A learned potential (PET-OMat) chose its cut.", "The remaining notes are on the crystal's structure and ground state.", "The gap in r²SCAN is typically 20 to 30% too narrow, by our tests."], "caution": "Some of these results are doubtful; see the notes after them.", "values": {"mean_surface_energy_J_per_m2": null, "ionisation_energy_eV": null, "electron_affinity_eV": null}, "structure": {"cell": {"a": 15.03, "b": 10.663, "c": 10.654, "beta": 134.82}, "sites": [["La", "2a", 0, 0.0006, 0], ["Y", "2a", 0, 0.5058, 0], ["Y", "2b", 0, 0.4396, 0.5], ["Y", "2b", 0, 0.9404, 0.5], ["Y", "4c", 0.0324, 0.7202, 0.2847], ["Y", "4c", 0.0342, 0.2244, 0.7833], ["Y", "4c", 0.2473, 0.2197, 0.745], ["Y", "4c", 0.2476, 0.4712, 0.5282], ["Y", "4c", 0.2491, 0.4733, 0.033], ["Y", "4c", 0.2486, 0.7244, 0.7482], ["O", "4c", 0.1087, 0.0923, 0.7068], ["O", "4c", 0.1094, 0.3534, 0.0115], ["O", "4c", 0.1092, 0.5925, 0.5117], ["O", "4c", 0.1159, 0.8459, 0.2209], ["O", "4c", 0.117, 0.3217, 0.4773], ["O", "4c", 0.1201, 0.6255, 0.981], ["O", "4c", 0.1195, 0.8224, 0.7605], ["O", "4c", 0.1243, 0.1264, 0.2712], ["O", "4c", 0.1506, 0.5792, 0.2806], ["O", "4c", 0.151, 0.8633, 0.5222], ["O", "4c", 0.1537, 0.3634, 0.7831], ["O", "4c", 0.158, 0.0887, 0.0239]], "relaxed_in": "r²SCAN", "starting_structure": "a guess, made by putting other elements into another crystal's structure, and relaxing or resizing it with learned potentials", "slab": {"atoms": 120, "thickness_A": 22.6, "surface_cell": {"a": 9.21, "b": 9.25, "gamma": 109.5}}}, "ground_state": {"method": "r²SCAN", "program": "dft", "energy_above_hull_meV_per_atom": 7, "magnetic_order": "none"}, "notes_on_the_results": {"notes": ["As cut, the slab has an electric field inside, from a polar cut or from charge that passes between its sides, and it wasn't relaxed. Another termination of this face needn't have one. Such a field tilts a slab's levels, and makes its energy depend on its thickness. So its figures are unreliable, and none is given as a value."], "on_the_method": {"known_error": "None applies, since it gives no value."}}, "run_times": {"this_property": ["The learned potential PET-OMat, first guess at the structure, which DFT may not use (40 atoms): 8 s on 4 vCPUs (Intel Xeon).", "The learned potential PET-OMat, screening and relaxations of candidate slabs, 5 runs: from 66 s (at most 128 atoms, 1 face) to 5.9 min (at most 128 atoms, 12 faces) on 16 vCPUs, summing to 14 min.", "r²SCAN single point, 20 runs: from 13 s (40 atoms, 32 k-points) to 2.7 min (240 atoms, 4 k-points, cell with vacuum) on 16 vCPUs, summing to 23 min.", "r²SCAN relaxation in a fixed cell, 6 runs (4 k-points, cell with vacuum): from 30 s (80 atoms, 4 steps) to 4.8 min (240 atoms, 5 steps) on 16 vCPUs (AMD EPYC), summing to 11 min.", "r²SCAN single point with band energies, 3 runs (bands at 14 k-points, cell with vacuum): from 2.5 min (120 atoms, 9 k-points) to 12 min (240 atoms, 4 k-points) on 16 vCPUs, summing to 18 min.", "r²SCAN single point with band energies, 2 runs (40 atoms, bands at 1 k-point): 14 s (2×2×2 k-mesh) and 23 s (16 k-points) on 4 vCPUs (AMD EPYC).", "HSE06 single point with band energies (40 atoms, 2×2×2 k-mesh, bands at 2 k-points): 49 s on 16 vCPUs (AMD EPYC).", "HSE06 single point, 3 runs (cell with vacuum): from 1.8 min to 2.2 min (both of those: 80 atoms, 4 k-points) on 16 vCPUs (AMD EPYC), summing to 6.1 min.", "Together these used 19 vCPU-hours.", "These runs were for 7 cuts of its faces together."]}}